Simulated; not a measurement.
{"formula": "Sc2Ir3Si", "space_group": "P6_3/mmc", "property": "plasma frequency and Fermi velocity", "method": {"name": "r²SCAN", "program": "The DFT code and BoltzTraP2 26.3.1", "known_error": "In our tests on 28 metals, its plasma frequencies missed the measured ones by 13% in the median and were mostly too high, most of all in the magnets Fe and FeSn, at 1.7 and 2.6 times the measured."}, "notes": ["BoltzTraP2 interpolated the bands from 3906 irreducible k-points. The sums over the Fermi surface are at 300 K, without spin–orbit coupling. The plasma frequency is Drude's, unscreened. All electrons are taken to have one mean free path λ, which isn't calculated. Correlations that make electrons heavier are left out."], "values": {"plasma_frequency_eV": 3.34, "rms_fermi_velocity_1e5_m_per_s": 3.72, "resistivity_times_mean_free_path_1e-16_ohm_m2": 17.9, "lowest_plasma_frequency_eV": 2.52, "highest_plasma_frequency_eV": 4.56, "resistivity_times_mean_free_path_along_best_axis_1e-16_ohm_m2": 10.9, "resistivity_times_mean_free_path_along_worst_axis_1e-16_ohm_m2": 26.2}, "structure": {"cell": {"a": 5.382, "c": 7.583}, "sites": [["Sc", "4f", "1/3", "2/3", 0.0612], ["Ir", "6h", 0.8304, 0.6608, 0.25], ["Si", "2a", 0, 0, 0]], "relaxed_in": "r²SCAN", "starting_structure": "a guess, made by putting other elements into another crystal's structure, and relaxing or resizing it with learned potentials"}, "ground_state": {"method": "r²SCAN", "program": "dft", "energy_above_hull_meV_per_atom": 17, "magnetic_order": "none"}, "notes_on_the_results": {"notes": ["The plasma frequency is 2.52 eV in the ab plane and 4.56 along c, with a root mean square of 3.34. On their own k-mesh, these sums have 0.49 states per eV and atom at the Fermi level.", "The resistivity times λ is 26.2 × 10⁻¹⁶ Ω m² in the ab plane and 10.9 along c, with a harmonic mean of 17.9."]}, "run_times": {"this_property": ["r²SCAN single point with band energies (12 atoms, 384 k-points, bands at 48 k-points): 20 s on 4 vCPUs (AMD EPYC).", "r²SCAN single point with band energies, 14 runs (12 atoms, 384 k-points): from 11 s (bands at 95 k-points) to 28 s (bands at 976 k-points) on 16 vCPUs (AMD EPYC), summing to 4.3 min.", "BoltzTraP2, band interpolation and Boltzmann transport, 5 runs (12 atoms, 8 bands): from 2 s (48 irreducible k-points) to 23 s (1,482 irreducible k-points) on 4 vCPUs (AMD EPYC), summing to 35 s.", "BoltzTraP2, band interpolation and Boltzmann transport (12 atoms, 8 bands, 3,906 irreducible k-points): 97 s on 32 vCPUs (AMD EPYC).", "Together these used 2.1 vCPU-hours."]}}